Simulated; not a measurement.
{"material": "Fddd TiSi₂(111) on P-3m1 MgBe₂N₂(10-11)", "family": "metals on semiconductors and insulators", "design": {"substrate": "MgBe2N2", "film": "TiSi2", "fit": 1}, "method": "One abrupt interface between two stoichiometric slabs in vacuum, at 0 K, with the film strained to the substrate. Indices are on the axes of each space group's standard setting. Each crystal was relaxed beforehand in r²SCAN+rVV10 in VASP. The learned potential PET-MAD ranked its faces and endings, and with D3 chose the arrangement, and but for magnetic metals and some other magnets set the film's thinning and inner displacements and each slab's far face, which DFT holds as they are. r²SCAN+rVV10 in our DFT code (PAW, 480 eV, dipole correction) relaxed up to 6 Å on each side of the interface, and the same atoms of each slab alone, for up to three pairs of endings. The values are those of the pair with the highest work of separation less the cost of its two cuts, which is the potential's less what the bare slabs gain in DFT. Band edges are those of the unstrained bulk crystals in HSE06, plus any spin–orbit shift from r²SCAN in VASP, lined up by the atoms' potentials in each slab's middle, and followed to the interface along any field there.", "check_against_measurements": {"summary": "The barriers were compared with published measurements on 249 pairs, whatever face was measured and with a pair's two barriers related by its measured gap, and were 0.45 eV off for electrons and 0.53 for holes (root mean square), with the largest misses on wide gaps. Their differences between two substrates under one metal beat predicting none, though for electrons only narrowly without the gaps of over 5 eV, but those between two metals on one substrate didn't: they were 0.44 eV off against 0.38, though 70% of those measured at 0.2 eV or more had the right sign. The works were compared with those of 62 pairs, mostly from liquid drops on ceramics or glass and then raised by 28% (the median by which the solid metals' calculated surface energies exceed their liquids' measured surface tensions), and were 0.76 J/m² too high on average, most of all on nitrides, SiC and diamond, and their differences were worse than predicting none (1.04 against 0.54 J/m²). The dipole is unchecked. Where two metals' barriers were calculated to differ by 0.65 eV or more, the measured difference was typically a third of that, so a ranking of metals is the calculation's, and may not hold in real contacts. The 25 electron barriers that were calculated at 0.6 eV or less, with 1.5 eV or more for holes, were 0.5 eV too low on average. About a fifth of the library was added after this comparison: most of its magnets, ordered alloys and semimetals, every crystal of over 24 atoms, and those with Pr, Nd or a noble gas. Eleven electron barriers with those metals, seven of them Cr's, were then 0.77 eV off, or 0.43 without Cr on BN, which was 2.2 eV too low. Three more were stopped unfinished.", "properties": {"electron barrier": {"bar": "missed, with an error in a change of substrate of 0.63 eV, against a bar of 0.40 and 1.31 for predicting no change", "least_change_taken_as_resolved": "0.65 eV"}, "hole barrier": {"bar": "missed, with an error in a change of substrate of 0.80 eV, against a bar of 0.40 and 1.71 for predicting no change", "least_change_taken_as_resolved": "0.8 eV"}}, "failed": {"a barrier's change between two metals on one substrate": "an error of 0.44 eV, against a bar of 0.40 and 0.38 for predicting no change", "work of separation": "an error in a change of 1.04 J/m², against a bar of 0.45 and 0.54 for predicting no change"}}, "known_limit": "Against measurements of liquid metals on crystals with a gap, this method's works of separation did worse than predicting no change. They are those of ideal, clean faces, and can be many times the measured ones, above all on diamond, SiC and nitrides.", "warnings": ["Nothing tests how far the two crystals would react in time, or whether this interface could be grown. Other faces, endings or oxygen contents can give very different values."], "caution": "Some of these results are doubtful; see the notes after them.", "substrate": {"formula": "MgBe2N2", "space_group": "P-3m1", "lattice_lengths_A": [2.937, 2.937, 5.053], "face": "(10-11)", "cells_in_the_ending": 1, "outer_planes_before_relaxing": "Be, MgN₂ at 0.7 Å, Be at 1.3 Å, Be at 2.3 Å", "on_the_relaxed_bare_face": "each element's outermost atom lies at a depth of 0.0 Å for Be, 0.3 Å for N and 0.4 Å for Mg", "hse06_gap_eV": 5.43, "r2scan_rvv10_gap_without_spin_orbit_coupling_eV": 4.77, "spin_orbit_coupling_included": false, "bare_ionisation_energy_eV": 4.78, "bare_electron_affinity_eV": -0.65}, "film": {"formula": "TiSi2", "space_group": "Fddd", "lattice_lengths_A": [4.777, 8.226, 8.508], "face": "(111)", "cells_in_the_ending": 1, "outer_planes_before_relaxing": "Si, Si at 0.9 Å, Ti at 1.3 Å, Ti at 2.2 Å (the cut goes through a plane of Si₂, and leaves it partly filled, with Si)", "on_the_relaxed_bare_face": "each element's outermost atom lies at a depth of 0.0 Å for Si and 1.0 Å for Ti", "note": "The lattice lengths are the unstrained crystal's, and the bare levels the strained film's.", "bare_work_function_eV": 4.57}, "fit": "3 cells of TiSi₂(111) on 4 of MgBe₂N₂(10-11), with [01-1] along [2-1-1-3], in 66.5 Å² and 212 atoms; the film is strained by +0.5% and −2.0% in the plane and +0.7% along its normal", "values": {"electron_barrier_eV": 3.58, "hole_barrier_eV": 1.85, "work_of_separation_J_per_m2": 0.75, "shortest_distance_across_A": 1.91, "interface_dipole_eV": 1.64}, "standard_errors": {}, "definitions": {"electron_barrier_eV": "The substrate's conduction edge less the Fermi level.", "hole_barrier_eV": "The Fermi level less the substrate's valence edge.", "work_of_separation_J_per_m2": "The energy to part the interface into two relaxed slabs, with the film still strained.", "shortest_distance_across_A": "The shortest distance between an atom of the substrate and one of the film.", "interface_dipole_eV": "How far joining raises the film's levels against the substrate's, from where a common vacuum level puts them."}, "search": ["the learned potential PET-MAD, with D3's dispersion, relaxed 32 placings, and has a work of separation of 0.99 J/m² for this one", "MgBe₂N₂ ends, before relaxing and in one cell of its face, in Be, MgN₂ at 0.7 Å, Be at 1.3 Å, Be at 2.3 Å", "TiSi₂ ends, before relaxing and in one cell of its face, in Si, Si at 0.9 Å, Ti at 1.3 Å, Ti at 2.2 Å (the cut goes through a plane of Si₂, and leaves it partly filled, with Si)"], "other_endings": [], "bonding": "shortest distance across 1.91 Å (Si–N, the film's atom first); contacts within 1.17 times their covalent radii and 0.7 Å of both atoms' shortest: Si–N 3.0 per nm² at 1.91–1.98 Å, Si–Be 3.0 per nm² at 2.28–2.29 Å, Si–Mg 1.5 per nm² at 2.66 Å, Ti–Be 1.5 per nm² at 2.97 Å, Ti–Mg 1.5 per nm² at 3.21 Å", "structure": {"cell_A": [[1.469, 5.657, 0.0], [-10.28, 5.657, 0.0], [0.0, 0.0, 44.8]], "symbols": "Be N Mg N Be Be N Mg N Be Be N Mg N Be Be N Mg N Be Be N Mg N Be Be N Mg N Be Be N Mg N Be Be N Mg N Be Be N Mg N Be Be N Mg N Be Be N Mg N Be Be N Mg N Be Be N Mg N Be Be N Mg N Be Be N Mg N Be Be N Mg N Be Be N Mg N Be Be N Mg N Be Be N Mg N Be Be N Mg N Be Be N Mg N Be Be N Mg N Be Be N Mg N Be Be N Mg N Be Be N Mg N Be Be N Mg N Be Be N Mg N Be Be N Mg N Be Si Si Ti Ti Si Si Si Si Ti Ti Si Si Si Si Ti Ti Si Si Si Si Ti Ti Si Si Si Si Ti Ti Si Si Si Si Ti Ti Si Si Si Si Ti Ti Si Si Si Si Ti Ti Si Si Si Si Ti Ti Si Si Si Si Ti Ti Si Si Si Si Ti Ti Si Si Si Si Ti Ti Si Si", "substrate_atoms": 140, "positions_from_the_learned_potential_A": [[-7.34, 7.7, 7.27], [-5.88, 8.48, 7.56], [-7.34, 10.17, 7.64], [-7.34, 6.12, 7.87], [-5.88, 6.85, 8.42], [-5.87, 8.82, 9.31], [-7.34, 9.62, 9.85], [-7.34, 5.59, 9.98], [-5.87, 7.23, 10.13], [-7.34, 8.04, 10.65], [-7.34, 9.96, 11.57], [-7.34, 5.11, 12.11], [-5.87, 6.74, 12.24], [-7.34, 8.37, 12.37], [-5.87, 9.18, 12.92], [-7.34, 5.45, 13.84], [-5.87, 6.26, 14.39], [-7.34, 7.88, 14.52], [-5.87, 9.51, 14.65], [-7.34, 10.32, 15.19], [-5.87, 6.59, 16.12], [-7.34, 7.4, 16.66], [-5.87, 9.03, 16.79], [-8.81, 5.0, 16.92], [-7.34, 5.81, 17.46], [-7.34, 7.73, 18.38], [-5.87, 8.53, 18.87], [-7.35, 10.17, 19.04], [-7.35, 6.15, 19.17], [-5.86, 6.94, 19.71], [-5.91, 8.88, 20.57], [-7.34, 9.65, 21.1], [-7.32, 5.61, 21.34], [-5.88, 7.3, 21.37], [-7.31, 8.1, 21.91], [-4.41, 7.7, 7.27], [-4.41, 2.82, 7.56], [-5.87, 4.51, 7.64], [-4.41, 6.12, 7.87], [-2.94, 6.85, 8.42], [-4.41, 3.16, 9.31], [-5.87, 3.96, 9.85], [-4.41, 5.59, 9.98], [-2.94, 7.23, 10.13], [-4.41, 8.04, 10.65], [-5.87, 4.3, 11.57], [-4.41, 5.11, 12.11], [-2.94, 6.74, 12.24], [-4.41, 8.37, 12.37], [-4.41, 3.52, 12.92], [-4.41, 5.45, 13.84], [-2.94, 6.26, 14.39], [-4.41, 7.88, 14.52], [-4.41, 3.86, 14.65], [-5.87, 4.66, 15.19], [-2.94, 6.59, 16.12], [-4.41, 7.4, 16.66], [-4.41, 3.37, 16.79], [-5.87, 5.0, 16.92], [-4.41, 5.81, 17.46], [-4.41, 7.73, 18.37], [-4.41, 2.85, 18.92], [-5.87, 4.51, 19.05], [-4.4, 6.14, 19.18], [-2.94, 6.93, 19.69], [-4.41, 3.26, 20.64], [-5.89, 4.0, 21.13], [-4.48, 5.56, 21.52], [-2.92, 7.33, 21.53], [-4.54, 8.16, 21.88], [-0.0, 2.04, 7.27], [-8.81, 8.48, 7.56], [-0.0, 4.51, 7.64], [-0.0, 0.46, 7.87], [-8.81, 6.85, 8.42], [-8.81, 8.82, 9.31], [-0.0, 3.96, 9.85], [-8.81, 11.25, 9.98], [-8.81, 7.23, 10.13], [-0.0, 2.38, 10.65], [-0.0, 4.3, 11.57], [-8.81, 10.77, 12.11], [-8.81, 6.74, 12.24], [-0.0, 2.71, 12.37], [-8.81, 9.18, 12.92], [-8.81, 11.1, 13.84], [-8.81, 6.26, 14.39], [0.0, 2.23, 14.52], [-8.81, 9.51, 14.65], [0.0, 4.66, 15.19], [-8.81, 6.59, 16.12], [0.0, 1.74, 16.66], [-8.81, 9.03, 16.79], [-0.0, 5.0, 16.92], [0.0, 0.15, 17.46], [-0.0, 2.07, 18.38], [-8.84, 8.53, 18.93], [0.01, 4.52, 19.05], [-0.0, 0.47, 19.18], [-8.82, 6.93, 19.71], [-8.77, 8.86, 20.66], [0.01, 4.0, 21.34], [-8.72, 11.23, 21.51], [-8.8, 7.29, 21.46], [-0.01, 2.28, 21.9], [-2.94, 2.04, 7.27], [-1.47, 2.82, 7.56], [-2.94, 4.51, 7.64], [-1.47, 6.12, 7.87], [-1.47, 1.2, 8.42], [-1.47, 3.16, 9.31], [-2.94, 3.96, 9.85], [-1.47, 5.59, 9.98], [-1.47, 1.58, 10.13], [-2.94, 2.38, 10.65], [-2.94, 4.3, 11.57], [-1.47, 5.11, 12.11], [-1.47, 1.08, 12.24], [-2.94, 2.71, 12.37], [-1.47, 3.52, 12.92], [-1.47, 5.45, 13.84], [0.0, 6.26, 14.39], [-2.94, 2.23, 14.52], [-1.47, 3.86, 14.65], [-2.94, 4.66, 15.19], [-1.47, 0.93, 16.12], [-2.94, 1.74, 16.66], [-1.47, 3.37, 16.79], [-2.94, 5.0, 16.92], [-1.47, 5.81, 17.46], [-2.93, 2.07, 18.39], [-1.45, 2.89, 18.91], [-2.94, 4.52, 19.06], [-1.47, 6.14, 19.19], [-1.46, 1.26, 19.72], [-1.47, 3.22, 20.61], [-2.93, 4.0, 21.13], [-1.5, 5.61, 21.48], [-1.47, 1.63, 21.38], [-2.85, 2.49, 21.85], [-8.19, 9.5, 37.53], [-1.6, 4.16, 36.98], [0.35, 5.59, 36.61], [0.28, 2.5, 35.83], [-2.21, 2.2, 35.2], [-0.74, 4.77, 34.48], [-0.24, 0.59, 34.18], [-9.08, 8.79, 33.22], [-1.27, 2.85, 32.89], [0.18, 5.42, 32.0], [-9.63, 6.98, 31.66], [-2.29, 2.03, 30.74], [-0.33, 3.5, 30.44], [-0.34, 0.45, 29.52], [-8.67, 7.66, 29.18], [-1.34, 2.71, 28.28], [0.58, 4.27, 27.93], [-9.72, 6.88, 26.96], [-0.38, 6.42, 26.76], [-0.45, 3.43, 25.87], [-2.95, 3.04, 25.37], [-8.91, 7.69, 24.37], [-1.02, 1.59, 24.28], [-0.14, 4.01, 23.32], [-2.32, 1.96, 37.53], [-4.54, 7.93, 36.98], [-4.06, 3.71, 36.61], [-2.65, 6.27, 35.83], [-5.14, 5.97, 35.2], [-5.14, 2.88, 34.48], [-3.18, 4.37, 34.18], [-1.74, 6.9, 33.22], [-4.2, 6.62, 32.89], [-4.23, 3.54, 32.0], [-2.28, 5.09, 31.66], [-5.23, 5.81, 30.74], [-3.27, 7.28, 30.44], [-3.27, 4.22, 29.52], [-1.33, 5.77, 29.18], [-4.29, 6.46, 28.29], [-3.82, 2.39, 27.95], [-2.39, 4.97, 27.02], [-4.81, 4.51, 26.74], [-3.38, 7.11, 25.93], [-5.85, 6.75, 25.44], [-1.45, 5.69, 24.68], [-3.9, 5.26, 24.31], [-3.06, 7.35, 23.42], [-5.25, 5.73, 37.53], [-8.94, 6.04, 36.98], [-7.0, 7.48, 36.61], [-7.06, 4.39, 35.83], [-8.08, 9.74, 35.2], [-8.08, 6.66, 34.48], [-6.11, 8.14, 34.18], [-6.15, 5.02, 33.22], [-7.14, 10.39, 32.89], [-7.16, 7.31, 32.0], [-5.22, 8.86, 31.66], [-8.17, 9.58, 30.74], [-7.67, 5.39, 30.44], [-6.21, 7.99, 29.52], [-5.74, 3.89, 29.18], [-7.24, 10.22, 28.29], [-6.77, 6.2, 27.99], [-5.3, 8.65, 27.03], [-7.76, 8.31, 26.64], [-7.68, 5.08, 26.14], [-8.74, 10.62, 25.31], [-5.83, 3.71, 24.55], [-6.83, 8.87, 24.23], [-7.75, 5.48, 23.95]], "relaxed_positions_A": [[-7.34, 7.7, 7.27], [-5.88, 8.48, 7.56], [-7.34, 10.17, 7.64], [-7.34, 6.12, 7.87], [-5.88, 6.85, 8.42], [-5.87, 8.82, 9.31], [-7.34, 9.62, 9.85], [-7.34, 5.59, 9.98], [-5.87, 7.23, 10.13], [-7.34, 8.04, 10.65], [-7.34, 9.96, 11.57], [-7.34, 5.11, 12.11], [-5.87, 6.74, 12.24], [-7.34, 8.37, 12.37], [-5.87, 9.18, 12.92], [-7.34, 5.45, 13.84], [-5.87, 6.26, 14.39], [-7.34, 7.88, 14.52], [-5.87, 9.51, 14.65], [-7.34, 10.32, 15.19], [-5.87, 6.59, 16.12], [-7.34, 7.4, 16.66], [-5.87, 9.03, 16.79], [-8.81, 5.0, 16.92], [-7.34, 5.81, 17.46], [-7.34, 7.72, 18.39], [-5.87, 8.54, 18.89], [-7.35, 10.17, 19.05], [-7.35, 6.15, 19.18], [-5.86, 6.94, 19.73], [-5.91, 8.89, 20.59], [-7.35, 9.65, 21.13], [-7.32, 5.61, 21.36], [-5.88, 7.3, 21.42], [-7.31, 8.09, 21.9], [-4.41, 7.7, 7.27], [-4.41, 2.82, 7.56], [-5.87, 4.51, 7.64], [-4.41, 6.12, 7.87], [-2.94, 6.85, 8.42], [-4.41, 3.16, 9.31], [-5.87, 3.96, 9.85], [-4.41, 5.59, 9.98], [-2.94, 7.23, 10.13], [-4.41, 8.04, 10.65], [-5.87, 4.3, 11.57], [-4.41, 5.11, 12.11], [-2.94, 6.74, 12.24], [-4.41, 8.37, 12.37], [-4.41, 3.52, 12.92], [-4.41, 5.45, 13.84], [-2.94, 6.26, 14.39], [-4.41, 7.88, 14.52], [-4.41, 3.86, 14.65], [-5.87, 4.66, 15.19], [-2.94, 6.59, 16.12], [-4.41, 7.4, 16.66], [-4.41, 3.37, 16.79], [-5.87, 5.0, 16.92], [-4.41, 5.81, 17.46], [-4.41, 7.73, 18.38], [-4.4, 2.85, 18.94], [-5.87, 4.52, 19.06], [-4.4, 6.14, 19.2], [-2.94, 6.93, 19.68], [-4.41, 3.26, 20.66], [-5.89, 4.0, 21.16], [-4.47, 5.57, 21.53], [-2.92, 7.34, 21.59], [-4.53, 8.16, 21.89], [-0.0, 2.04, 7.27], [-8.81, 8.48, 7.56], [-0.0, 4.51, 7.64], [-0.0, 0.46, 7.87], [-8.81, 6.85, 8.42], [-8.81, 8.82, 9.31], [-0.0, 3.96, 9.85], [-8.81, 11.25, 9.98], [-8.81, 7.23, 10.13], [-0.0, 2.38, 10.65], [0.0, 4.3, 11.57], [-8.81, 10.77, 12.11], [-8.81, 6.74, 12.24], [0.0, 2.71, 12.37], [-8.81, 9.18, 12.92], [-8.81, 11.1, 13.84], [-8.81, 6.26, 14.39], [0.0, 2.23, 14.52], [-8.81, 9.51, 14.65], [0.0, 4.66, 15.19], [-8.81, 6.59, 16.12], [0.0, 1.74, 16.66], [-8.81, 9.03, 16.79], [0.0, 5.0, 16.92], [0.0, 0.15, 17.46], [-0.0, 2.07, 18.39], [-8.84, 8.53, 18.94], [0.01, 4.53, 19.05], [-0.0, 0.47, 19.2], [-8.82, 6.93, 19.72], [-8.77, 8.86, 20.68], [0.01, 3.98, 21.38], [-8.72, 11.23, 21.5], [-8.8, 7.28, 21.48], [-0.0, 2.29, 21.89], [-2.94, 2.04, 7.27], [-1.47, 2.82, 7.56], [-2.94, 4.51, 7.64], [-1.47, 6.12, 7.87], [-1.47, 1.2, 8.42], [-1.47, 3.16, 9.31], [-2.94, 3.96, 9.85], [-1.47, 5.59, 9.98], [-1.47, 1.58, 10.13], [-2.94, 2.38, 10.65], [-2.94, 4.3, 11.57], [-1.47, 5.11, 12.11], [-1.47, 1.08, 12.24], [-2.94, 2.71, 12.37], [-1.47, 3.52, 12.92], [-1.47, 5.45, 13.84], [0.0, 6.26, 14.39], [-2.94, 2.23, 14.52], [-1.47, 3.86, 14.65], [-2.94, 4.66, 15.19], [-1.47, 0.93, 16.12], [-2.94, 1.74, 16.66], [-1.47, 3.37, 16.79], [-2.94, 5.0, 16.92], [-1.47, 5.81, 17.46], [-2.93, 2.08, 18.4], [-1.44, 2.89, 18.93], [-2.94, 4.52, 19.08], [-1.47, 6.14, 19.21], [-1.46, 1.26, 19.74], [-1.47, 3.22, 20.63], [-2.93, 4.0, 21.15], [-1.5, 5.62, 21.51], [-1.47, 1.62, 21.41], [-2.85, 2.49, 21.86], [-8.24, 9.58, 37.65], [-1.65, 4.23, 37.1], [0.3, 5.67, 36.73], [0.24, 2.58, 35.95], [-2.26, 2.28, 35.32], [-0.79, 4.85, 34.61], [-0.29, 0.67, 34.3], [-9.13, 8.87, 33.35], [-1.32, 2.92, 33.02], [0.13, 5.5, 32.13], [-9.68, 7.05, 31.78], [-2.34, 2.11, 30.87], [-0.38, 3.58, 30.56], [-0.39, 0.53, 29.64], [-8.72, 7.73, 29.3], [-1.39, 2.76, 28.39], [0.54, 4.34, 28.04], [-9.77, 6.92, 27.09], [-0.44, 6.51, 26.83], [-0.49, 3.49, 25.94], [-2.97, 3.1, 25.46], [-8.92, 7.68, 24.52], [-1.06, 1.73, 24.34], [-0.19, 4.02, 23.36], [-2.37, 2.03, 37.65], [-4.59, 8.01, 37.1], [-4.11, 3.78, 36.73], [-2.7, 6.35, 35.95], [-5.19, 6.05, 35.32], [-5.19, 2.96, 34.61], [-3.23, 4.44, 34.3], [-1.79, 6.98, 33.35], [-4.25, 6.7, 33.02], [-4.27, 3.61, 32.13], [-2.33, 5.17, 31.78], [-5.28, 5.88, 30.87], [-3.32, 7.35, 30.56], [-3.32, 4.3, 29.64], [-1.38, 5.85, 29.3], [-4.33, 6.53, 28.4], [-3.86, 2.45, 28.07], [-2.43, 5.01, 27.13], [-4.87, 4.61, 26.82], [-3.43, 7.22, 26.01], [-5.88, 6.84, 25.49], [-1.46, 5.72, 24.72], [-3.93, 5.35, 24.44], [-3.08, 7.41, 23.49], [-5.3, 5.81, 37.65], [-8.99, 6.12, 37.1], [-7.05, 7.55, 36.73], [-7.11, 4.46, 35.95], [-8.13, 9.82, 35.32], [-8.13, 6.73, 34.61], [-6.16, 8.21, 34.3], [-6.2, 5.1, 33.35], [-7.19, 10.47, 33.02], [-7.21, 7.38, 32.13], [-5.27, 8.94, 31.78], [-8.22, 9.66, 30.87], [-7.72, 5.47, 30.56], [-6.26, 8.07, 29.64], [-5.79, 3.96, 29.3], [-7.28, 10.29, 28.39], [-6.79, 6.24, 28.14], [-5.37, 8.76, 27.12], [-7.82, 8.4, 26.74], [-7.81, 5.33, 26.22], [-8.79, 10.68, 25.38], [-5.84, 3.75, 24.6], [-6.88, 8.95, 24.32], [-7.72, 5.5, 23.99]], "largest_force_eV_per_A": 0.045}, "notes_on_the_results": {"warnings": ["The joined cell has rearranged, moving an atom of Si in TiSi₂ by 1.2 Å, and another search could end elsewhere."]}, "run_times": ["structure search with the learned potential PET-MAD and D3 (212 atoms): 521 s on 16 vCPUs (AMD EPYC).", "r²SCAN+rVV10 potentials and edges of a bulk crystal in our DFT code (5 atoms): 4 s on 16 vCPUs (AMD EPYC).", "HSE06 band edges of a bulk crystal in our DFT code (5 atoms): 5 s on 16 vCPUs (AMD EPYC).", "r²SCAN+rVV10 relaxation of a slab in our DFT code, 3 runs (72 to 212 atoms): 63 to 959 s each on 16 vCPUs (AMD EPYC).", "r²SCAN+rVV10 single point of a slab in our DFT code, 3 runs (72 to 212 atoms): 59 to 603 s each on 16 vCPUs (AMD EPYC)."]}